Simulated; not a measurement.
{"formula": "CsLu2F8", "space_group": "Cmmm", "property": "band gap", "method": {"name": "HSE06, without phonons or spin–orbit coupling", "program": "dft", "known_error": "We have no test on such magnets, and in our tests on 44 magnetic insulators of 3d metals HSE06 missed the measured gap by 0.7 eV on average."}, "notes": ["Whether the gap is direct is judged in the zone of the magnetic cell, which is twice as large as the crystal's primitive cell and folds its bands.", "HSE06 with spin–orbit coupling isn't set up here for magnets.", "Spin–orbit coupling, which is left out, may change this gap.", "The remaining notes are on the crystal's structure and ground state.", "r²SCAN puts Lu's filled 4f levels above fluorine's 2p band, so a fluoride's gap can be too narrow in r²SCAN. In our tests two Lu fluorides' gaps lay 1.2 to 1.3 eV under those with Y in place of Lu, against 0.2 to 0.3 in HSE06.", "r²SCAN can choose the wrong magnetic order, or give one to a crystal that really has none."], "structure": {"cell": {"a": 6.828, "b": 11.427, "c": 4.286}, "sites": [["Cs", "2a", 0, 0, 0], ["Lu", "4j", 0, 0.3059, 0.5], ["F", "4i", 0, 0.2788, 0], ["F", "4l", 0, 0.5, 0.2749], ["F", "8q", 0.1921, 0.1479, 0.5]], "relaxed_in": "r²SCAN", "starting_structure": "a guess, made by putting other elements into another crystal's structure, and relaxing or resizing it with learned potentials"}, "values": {"band_gap_eV": 3.5, "gap_type": "indirect", "least_direct_gap_eV": 3.57, "band_gap_with_spin_orbit_eV": null, "sizes_of_the_largest_moments_within_atomic_spheres_μB": {"F": 0.47}}, "ground_state": {"method": "r²SCAN", "program": "dft", "energy_above_hull_meV_per_atom": 10, "band_gap_eV": 1.09, "magnetic_order": "antiferromagnetic"}, "run_times": {"this_property": ["HSE06 single point with band energies (22 atoms, 30 k-points, bands at 6 k-points, spin-polarised): 74 s on 16 vCPUs (Intel Xeon)."]}}